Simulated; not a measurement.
{"material": "amorphous Ge₄₀Si₁₄Se₂₄.₄Te₂₁.₆", "family": "chalcogenide glasses", "design": {"Ge": 40, "As": 0, "Sb": 0, "Si": 14, "Ga": 0, "chalcogens": {"Se": 53, "Te": 47}}, "nominal_atomic_percent": {"Ge": 40, "Si": 14, "Se": 24.38, "Te": 21.62}, "method": "One small cell of this glass, which a learned potential quenched from the melt. r²SCAN-D3 in the DFT code relaxed the atoms without spin, in a cell whose volume the potential had set, and HSE06 was run on the result. A gap lies between a cell's highest filled and lowest empty levels at Γ. The gap without tail states leaves about four orbitals per hundred atoms out of each band. The formation energy is from the elements' crystals, with no correction. The quench is many orders of magnitude faster than any real melt's, and the glass has no hydrogen or pores, so a deposited film may be denser or lighter. This composition may crystallise or unmix when it is really melted. In tests r²SCAN-D3 lowered the potential's resting cells by 20 to 75 meV/atom, so the potential's structures are approximate.", "check_against_measurements": "None of these values has been checked against measurements.", "atoms_in_the_cell": {"Ge": 31, "Se": 19, "Si": 11, "Te": 17}, "shows_crystalline_order": false, "formation_energy_ev_per_atom": -0.013, "r2scan_gap_ev": 0.687, "r2scan_gap_without_tail_states_ev": 1.26, "hse06_gap_ev": 0.982, "hse06_gap_without_tail_states_ev": 1.589, "relaxation": {"converged": true, "steps": 9, "energy_change_ev": -2.098, "largest_force_left_ev_per_angstrom": 0.064}, "structure_from_the_learned_potential": {"cubic_cell_side_angstrom": 13.152, "positions_angstrom": {"Ge": [[2.824, 5.535, 7.997], [10.57, 4.722, 12.921], [5.102, 6.124, 9.114], [1.318, 11.741, 4.801], [8.84, 1.296, 0.444], [6.847, 10.785, 4.739], [2.613, 7.885, 0.755], [11.48, 5.733, 4.56], [12.222, 5.474, 8.668], [5.126, 12.868, 9.639], [1.679, 6.551, 11.823], [10.725, 2.669, 1.2], [2.521, 12.411, 2.627], [6.467, 12.094, 11.801], [0.5, 9.234, 7.516], [12.319, 2.008, 6.596], [11.589, 6.693, 1.0], [11.928, 12.038, 4.457], [0.686, 0.764, 8.381], [10.318, 12.276, 6.464], [5.814, 1.515, 3.506], [10.275, 8.764, 2.114], [12.666, 4.454, 6.42], [5.626, 9.687, 1.861], [1.903, 4.704, 5.81], [7.797, 5.821, 8.381], [2.72, 11.936, 12.905], [5.21, 2.277, 8.993], [8.817, 12.447, 1.884], [2.945, 2.378, 5.611], [11.903, 4.205, 10.827]], "Se": [[9.334, 9.247, 5.929], [8.426, 5.764, 12.524], [4.043, 9.722, 12.983], [4.955, 5.265, 11.434], [6.693, 3.573, 2.389], [2.303, 0.106, 6.541], [4.457, 8.469, 9.4], [10.156, 1.42, 7.311], [12.469, 8.042, 5.516], [4.804, 11.632, 3.185], [11.625, 1.785, 10.643], [7.858, 9.285, 9.487], [0.079, 5.364, 2.588], [12.634, 7.539, 12.153], [10.247, 6.926, 8.999], [5.877, 7.822, 6.123], [2.536, 9.638, 5.681], [8.083, 7.696, 2.965], [1.061, 6.973, 9.024]], "Si": [[7.414, 10.905, 0.659], [9.702, 9.007, 8.187], [7.987, 7.493, 5.225], [6.083, 9.204, 8.008], [1.266, 8.279, 4.362], [6.845, 2.574, 0.361], [12.201, 1.453, 12.86], [6.97, 4.195, 11.742], [1.083, 4.158, 11.357], [1.915, 6.112, 3.843], [10.93, 11.359, 2.293]], "Te": [[7.888, 3.304, 9.51], [1.42, 2.361, 13.083], [3.967, 6.41, 2.467], [12.399, 12.103, 0.29], [11.37, 10.832, 8.686], [8.228, 13.129, 4.367], [0.857, 9.393, 2.15], [9.132, 9.317, 12.908], [3.078, 1.943, 3.002], [2.66, 12.116, 10.139], [12.449, 1.402, 4.008], [8.731, 0.148, 11.248], [8.571, 5.135, 5.856], [2.175, 3.17, 9.197], [5.719, 11.558, 7.237], [5.024, 0.861, 13.013], [5.482, 2.423, 6.26]]}}, "structure_relaxed_by_dft": {"cubic_cell_side_angstrom": 13.152, "positions_angstrom": {"Ge": [[2.627, 5.367, 8.089], [10.501, 4.702, 12.958], [5.032, 5.954, 8.933], [1.41, 11.999, 4.719], [8.952, 1.185, 0.285], [6.648, 10.995, 4.549], [2.672, 7.744, 0.852], [11.386, 6.274, 4.659], [12.045, 5.343, 8.608], [5.299, 12.731, 9.727], [1.911, 6.709, 11.678], [10.65, 2.677, 1.312], [2.458, 12.699, 2.5], [6.657, 11.992, 11.777], [0.751, 9.209, 7.788], [12.122, 2.12, 6.521], [11.658, 6.757, 0.961], [11.976, 12.046, 4.613], [0.359, 1.038, 8.399], [10.074, 12.109, 6.441], [5.684, 1.525, 3.698], [10.318, 8.827, 1.926], [12.329, 4.576, 6.27], [5.542, 9.787, 2.02], [1.64, 4.646, 5.936], [7.728, 5.676, 8.388], [2.926, 11.649, 12.794], [5.236, 2.259, 9.135], [8.873, 12.38, 1.832], [2.871, 2.448, 5.671], [11.884, 4.231, 10.866]], "Se": [[9.423, 9.035, 5.937], [8.341, 5.715, 12.527], [4.271, 9.411, 12.976], [4.947, 5.13, 11.379], [6.633, 3.362, 2.275], [2.253, 0.274, 6.628], [4.352, 8.395, 9.091], [10.036, 1.259, 7.305], [12.671, 8.432, 5.654], [4.92, 12.114, 2.911], [11.694, 1.832, 10.676], [7.778, 9.105, 9.349], [13.107, 5.578, 2.844], [12.827, 7.702, 12.29], [10.138, 6.725, 9.159], [5.913, 7.794, 5.933], [2.73, 10.016, 5.629], [8.246, 7.695, 2.894], [0.828, 6.779, 9.008]], "Si": [[7.356, 10.81, 0.721], [9.741, 8.815, 8.194], [8.068, 7.364, 5.155], [6.049, 9.158, 7.797], [1.485, 8.48, 4.48], [6.861, 2.342, 0.276], [12.188, 1.571, 12.978], [6.96, 4.077, 11.753], [1.066, 4.298, 11.488], [1.986, 6.198, 4.026], [11.049, 11.388, 2.331]], "Te": [[7.892, 3.156, 9.518], [1.417, 2.488, 0.03], [4.011, 6.179, 2.592], [12.531, 12.181, 0.334], [11.536, 10.417, 8.819], [8.284, 0.034, 4.274], [1.067, 9.446, 2.228], [9.043, 9.242, 12.815], [2.987, 2.207, 3.11], [2.776, 11.995, 10.081], [12.329, 1.429, 4.005], [8.87, 0.024, 11.106], [8.522, 4.984, 5.852], [2.097, 3.059, 9.387], [5.861, 11.583, 7.104], [4.942, 0.845, 12.576], [5.381, 2.766, 6.458]]}}, "run_times": ["a learned potential's quench at 0.5 K/ps in LAMMPS, 4 melts to a run, 4 runs (398 to 402 atoms): 4,725 to 7,957 s each on 4 vCPUs (AMD EPYC).", "a learned potential's quench of 6 small cells in LAMMPS (78 atoms): 178 s on 4 vCPUs (AMD EPYC).", "r²SCAN-D3 relaxation, 6 runs (78 to 80 atoms): 106 to 438 s each on 16 vCPUs (AMD EPYC, Intel Xeon).", "r²SCAN-D3 single point, 6 runs (78 to 80 atoms): 7 to 20 s each on 16 vCPUs (AMD EPYC, Intel Xeon).", "HSE06 single point, 6 runs (78 to 80 atoms): 25 to 78 s each on 16 vCPUs (AMD EPYC, Intel Xeon)."]}